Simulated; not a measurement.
{"property": "how strain changes a point defect's energies", "host": "β-Si3N4", "formula": "Si3N4", "defect": "Ga on a site of Si", "symbol": "Ga_Si", "method": "Plane-wave PAW DFT, in a supercell of 168 sites with one k-point away from Γ, Gaussian smearing of 0.01 eV and no symmetry, at 0 K and without vibrations, dispersion or spin–orbit coupling. Each charge starts from its own lowest site, structure and spin, which a search of many sites, rebonded shapes and random moves had found in r²SCAN and HSE06, without strain. HSE06 relaxed the atoms to 0.005 eV/Å without strain, and to 0.01 at each strain of the series. DD-r²SCAN and r²SCAN each moved the atoms again, without strain. Each method has its own lattice and elastic constants, and its cutoff's middle is 510 eV in HSE06, 570 eV in DD-r²SCAN and 570 eV in r²SCAN. DD-r²SCAN is a dielectric-dependent global hybrid on r²SCAN, whose 24.8% of exact exchange is the inverse of r²SCAN's optical permittivity. Each relaxed cell was searched for lower electronic states, with an open shell's net spin held. A strained one starts from the unstrained structure and magnetic order, so another form may come lower under strain. Dipoles come from the stress less the perfect supercell's, averaged over the defect's own symmetry. Charged formation energies have Kumagai and Oba's correction, with r²SCAN's static permittivity and its slope in the strain. Their dipoles take the band edge's own slope, in place of the program's estimated offset.", "known_error": "Against measurements, and as a share of their mean size, HSE06 missed the volumes of 12 dopants in Si, Ge, GaAs and diamond by 20% on average, the pressure shifts of 16 levels in Si, Ge, GaAs and InP by 19%, and the traceless dipoles of 6 defects in Si and diamond by 26%, with every clear sign right. Most of those levels' shifts are largely the band's own. No other host was checked, and so no oxide or nitride.", "definitions": "Strain and stress are positive in tension. The conventional cell's a lies along x and its b in the plane of x and y, and tensors are listed as xx, yy, zz, yz, xz and xy. The elastic dipole is minus the formation energy's slope in the strain, with the atoms' chemical potentials fixed. The relaxation volume is that energy's slope in the pressure, where 1 Å³ is 6.24 meV/GPa. It's the crystal's change of volume at a fixed number of sites. An atom's listed neighbours are only its nearest, and may leave out bonds that are over about a tenth longer. A charged defect's values depend on where its electrons go, and have the Fermi level tied to the valence band's top unless they name the conduction band. Where a strain splits either edge, dipoles and slopes take its mean, while the series takes the highest valence state and the lowest conduction one. Under biaxial strain the crystal is a film on the named plane with a free face, and under uniaxial stress a bar along the named direction with free sides, both by linear elasticity. Slopes are for the printed orientation under each equivalent plane or direction. The series takes at each sign the one that lowers the energy most, as if the defect could turn. Each charge is oriented and turned by itself, so the difference of two charges' printed slopes needn't be a level's. The values hold only for the printed form and its copies under the host's symmetry. Any form on an unlike site or along an unlike bond wasn't strained, though it can lie close in energy and have slopes of the other sign.", "notes": ["All the methods share a supercell and k-point that needn't have the host's symmetry. Where an unpaired electron has nearly equal orbitals to choose from, that can pick one or turn the dipole."], "host_crystal": {"space_group": "P6_3/m", "a_b_c_Å": {"HSE06": [7.598, 7.598, 2.903], "DD-r²SCAN": [7.566, 7.566, 2.892], "r²SCAN": [7.605, 7.605, 2.906]}, "volume_per_atom_Å3": {"HSE06": 10.36, "DD-r²SCAN": 10.24, "r²SCAN": 10.4}, "bulk_modulus_GPa": {"HSE06": 257, "DD-r²SCAN": 269, "r²SCAN": 254}, "elastic_constants_in_HSE06_GPa": {"C11": 439, "C12": 199, "C13": 116, "C33": 571, "C44": 109, "C66": 120}, "band_gap_eV": {"HSE06": 5.78, "DD-r²SCAN": 7.01, "r²SCAN": 4.99}, "gap_under_pressure_meV_per_GPa": {"HSE06": 13.8, "DD-r²SCAN": 14.1, "r²SCAN": 14.4}, "dipole_to_add_per_unit_charge_for_the_conduction_band_in_HSE06_eV": [-4.3, -4.3, 21.1, 0.0, 0.0, 0.0]}, "states": [{"charge": 0, "net_spin_μB": 1, "structure_in_HSE06": {"point_group_within_0.04_Å": "m", "in_words": "One Ga has 4 N at 1.85 to 1.95 Å, and lies on a site of Si, which in the perfect crystal has 4 neighbours at a mean 1.73 Å. The largest moments, in μB, are 0.60 on N.", "nearest_atoms_Å": ["Ga 0.00 0.00 0.00", "N 0.82 -0.51 1.58", "N 0.82 -0.51 -1.58", "N -0.31 1.83 0.00", "N -1.80 -0.73 0.00"]}, "Bader_charges_and_volumes_in_HSE06": "Ga +1.79 e and 8.5 Å³; the perfect host's N -2.39 e and 15.7 Å³; the perfect host's Si +3.19 e and 3.2 Å³", "elastic_dipole_eV": {"HSE06": [13.6, 11.4, 7.7, 0.0, 0.0, -1.7], "DD-r²SCAN": [13.9, 11.6, 8.3, 0.0, 0.0, -1.8], "r²SCAN": [13.0, 10.8, 7.6, 0.0, 0.0, -1.5]}, "relaxation_volume_Å3": {"HSE06": 6.9, "DD-r²SCAN": 6.8, "r²SCAN": 6.6}, "slopes_of_the_formation_energy": {"meV_per_%_of_biaxial_strain": {"(0 0 1)": {"HSE06": -219, "DD-r²SCAN": -222, "r²SCAN": -207}}, "meV_per_%_of_strain_under_uniaxial_stress": {"[1 0 0]": {"HSE06": -79, "DD-r²SCAN": -81, "r²SCAN": -75}, "[1 1 0]": {"HSE06": -34, "DD-r²SCAN": -33, "r²SCAN": -34}, "[0 1 0]": {"HSE06": -76, "DD-r²SCAN": -78, "r²SCAN": -70}}}}, {"charge": -1, "net_spin_μB": 0, "structure_in_HSE06": {"point_group_within_0.1_Å": "m", "in_words": "One Ga has 4 N at 1.87 to 1.88 Å, and lies on a site of Si, which in the perfect crystal has 4 neighbours at a mean 1.73 Å.", "nearest_atoms_Å": ["Ga 0.00 0.00 0.00", "N -1.74 -0.70 0.00", "N 0.88 -0.47 1.58", "N 0.88 -0.47 -1.58", "N -0.21 1.87 0.00"]}, "Bader_charges_and_volumes_in_HSE06": "Ga +1.79 e and 8.3 Å³", "elastic_dipole_eV": {"HSE06": [10.9, 9.2, 12.3, 0.0, 0.0, -1.1], "DD-r²SCAN": [11.1, 9.3, 12.6, 0.0, 0.0, -1.1], "r²SCAN": [10.8, 9.0, 11.9, 0.0, 0.0, -1.1]}, "relaxation_volume_Å3": {"HSE06": 6.7, "DD-r²SCAN": 6.5, "r²SCAN": 6.6}, "relaxation_volume_with_the_Fermi_level_at_the_conduction_band_Å3": {"HSE06": 4.5, "DD-r²SCAN": 4.3, "r²SCAN": 4.3}, "slopes_of_the_formation_energy": {"meV_per_%_of_biaxial_strain": {"(0 0 1)": {"HSE06": -150, "DD-r²SCAN": -154, "r²SCAN": -150}}, "meV_per_%_of_strain_under_uniaxial_stress": {"[1 0 0]": {"HSE06": -56, "DD-r²SCAN": -57, "r²SCAN": -56}, "[1 1 0]": {"HSE06": -24, "DD-r²SCAN": -24, "r²SCAN": -24}, "[0 1 0]": {"HSE06": -50, "DD-r²SCAN": -51, "r²SCAN": -50}}}}], "levels": [{"transition": "(0/-1)", "above_the_valence_band_eV": {"HSE06": 0.64, "DD-r²SCAN": 1.2, "r²SCAN": 0.21}, "growth_of_its_distance_from_the_valence_band_meV_per_GPa": {"HSE06": -1, "DD-r²SCAN": -2, "r²SCAN": 0}, "growth_of_its_distance_from_the_conduction_band_meV_per_GPa": {"HSE06": 15, "DD-r²SCAN": 16, "r²SCAN": 14}}], "agreement_of_the_methods": "Each of the defect's volumes and slopes has 3 methods. Of the 12 that aren't close to zero, they agree on every sign, and their range is a median 4% of the largest size.", "series_in_HSE06": {"hydrostatic_pressure": {"volume_change_%": [-1.5, 0.0, 1.5], "pressure_GPa": [3.96, 0.0, -3.74], "band_gap_eV": [5.837, 5.784, 5.731], "charge_0": {"change_in_formation_energy_meV": [166, 0, -165], "mean_distance_from_Ga_to_its_4_nearest_N_Å": [1.866, 1.876, 1.886]}, "charge_-1": {"change_in_formation_energy_meV": [162, 0, -160], "mean_distance_from_Ga_to_its_4_nearest_N_Å": [1.863, 1.873, 1.883]}, "(0/-1)_above_the_valence_band_eV": [0.637, 0.641, 0.646]}, "biaxial_strain_on_(0 0 1)": {"strain_%": [-2.0, -1.0, 0.0, 1.0, 2.0], "stress_GPa": [-12.24, -6.02, 0.0, 5.8, 11.34], "volume_change_per_unit_strain": 1.59, "band_gap_eV": [5.433, 5.61, 5.784, 5.918, 5.763], "rise_of_the_valence_top_beyond_its_mean_slope_meV": [2, 1, 0, 1, 4], "charge_0": {"change_in_formation_energy_meV": [418, 214, 0, -223, -454], "mean_distance_from_Ga_to_its_4_nearest_N_Å": [1.857, 1.866, 1.876, 1.886, 1.896]}, "charge_-1": {"change_in_formation_energy_meV": [294, 149, 0, -152, -308], "mean_distance_from_Ga_to_its_4_nearest_N_Å": [1.853, 1.863, 1.873, 1.883, 1.894]}, "(0/-1)_above_the_valence_band_eV": [0.517, 0.576, 0.641, 0.712, 0.788]}, "uniaxial_stress_along_[1 0 0]_unless_another_is_named": {"strain_%": [-1.0, 0.0, 1.0], "stress_GPa": [-3.38, 0.0, 3.43], "volume_change_per_unit_strain": 0.46, "band_gap_eV": [5.732, 5.784, 5.831], "charge_0": {"direction": ["[1 1 0]", null, "[1 0 0]"], "change_in_formation_energy_meV": [30, 0, -81], "mean_distance_from_Ga_to_its_4_nearest_N_Å": [1.875, 1.876, 1.88]}, "charge_-1": {"direction": ["[1 1 0]", null, "[1 0 0]"], "change_in_formation_energy_meV": [19, 0, -58], "mean_distance_from_Ga_to_its_4_nearest_N_Å": [1.871, 1.873, 1.877]}, "(0/-1)_above_the_valence_band_eV": [0.63, 0.641, 0.664]}}, "run_times": ["HSE06 relaxation and search for lower states of the perfect supercell, in the DFT code (168 atoms): 25 s on one H200.", "HSE06 relaxation and search for lower states, in the DFT code, 2 runs (168 atoms): 26 to 30 s each on one H200.", "HSE06 relaxations and searches for lower states under strain of the perfect supercell, in the DFT code, 3 runs (168 atoms): 36 to 72 s each on one H200.", "HSE06 relaxations and searches for lower states under strain of the perfect supercell, in the DFT code (168 atoms): 38 s on one H100.", "HSE06 relaxations and searches for lower states under strain, in the DFT code, 2 runs (168 atoms): 129 to 131 s each on one H200.", "DD-r²SCAN relaxation and search for lower states of the perfect supercell, in the DFT code (168 atoms): 33 s on one H100.", "DD-r²SCAN relaxation and search for lower states, in the DFT code, 2 runs (168 atoms): 28 to 31 s each on one H200.", "r²SCAN relaxation and search for lower states of the perfect supercell, in the DFT code (168 atoms): 95 s on 8 vCPUs (AMD EPYC).", "r²SCAN relaxation and search for lower states, in the DFT code, 2 runs (168 atoms): 152 to 182 s each on 8 vCPUs (AMD EPYC)."]}